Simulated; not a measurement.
{"property": "how strain changes a point defect's energies", "host": "4H-SiC", "formula": "SiC", "defect": "Ga on a site of Si paired with an interstitial H", "symbol": "Ga_Si–H_i", "method": "Plane-wave PAW DFT, in a supercell of 160 sites with one k-point away from Γ, Gaussian smearing of 0.01 eV and no symmetry, at 0 K and without vibrations, dispersion or spin–orbit coupling. Each charge starts from its own lowest site, structure and spin, which a search of many sites, rebonded shapes and random moves had found in r²SCAN and HSE06, without strain and with an older build. HSE06 relaxed the atoms to 0.005 eV/Å without strain, and to 0.01 at each strain of the series. DD-r²SCAN and r²SCAN each moved the atoms again, without strain. Each method has its own lattice and elastic constants, and its cutoff's middle is 510 eV in HSE06, 570 eV in DD-r²SCAN and 570 eV in r²SCAN. DD-r²SCAN is a dielectric-dependent global hybrid on r²SCAN, whose 15.1% of exact exchange is the inverse of r²SCAN's optical permittivity. G₀W₀ gives only the slope of the host's gap, on r²SCAN's orbitals and lattice and among 6×6×2 k-points. Each relaxed cell was searched for lower electronic states. A strained one starts from the unstrained structure and magnetic order, so another form may come lower under strain. Dipoles come from the stress less the perfect supercell's, averaged over the defect's own symmetry. Charged formation energies have Kumagai and Oba's correction, with r²SCAN's static permittivity and its slope in the strain. Their dipoles take the band edge's own slope, in place of the program's estimated offset.", "known_error": "Against measurements, and as a share of their mean size, HSE06 missed the volumes of 12 dopants in Si, Ge, GaAs and diamond by 20% on average, the pressure shifts of 16 levels in Si, Ge, GaAs and InP by 19%, and the traceless dipoles of 6 defects in Si and diamond by 26%, with every clear sign right. Most of those levels' shifts are largely the band's own. No other host was checked, and so no oxide or nitride.", "definitions": "Strain and stress are positive in tension. The conventional cell's a lies along x and its b in the plane of x and y, and tensors are listed as xx, yy, zz, yz, xz and xy. The elastic dipole is minus the formation energy's slope in the strain, with the atoms' chemical potentials fixed. The relaxation volume is that energy's slope in the pressure, where 1 Å³ is 6.24 meV/GPa. It's the crystal's change of volume at a fixed number of sites. An atom's listed neighbours are only its nearest, and may leave out bonds that are over about a tenth longer. A charged defect's values depend on where its electrons go, and have the Fermi level tied to the valence band's top unless they name the conduction band. Where a strain splits either edge, dipoles and slopes take its mean, while the series takes the highest valence state and the lowest conduction one. Under biaxial strain the crystal is a film on the named plane with a free face, and under uniaxial stress a bar along the named direction with free sides, both by linear elasticity. Slopes are for the printed orientation under each equivalent plane or direction. The series takes at each sign the one that lowers the energy most, as if the defect could turn. Each charge is oriented and turned by itself, so the difference of two charges' printed slopes needn't be a level's. The values hold only for the printed form and its copies under the host's symmetry. Any form on an unlike site or along an unlike bond (basal instead of along c, or the reverse) wasn't strained, though it can lie close in energy and have slopes of the other sign.", "notes": ["At the charge -2: In the search this pair lay above its separated parts at every Fermi level, so it isn't bound, and would last only while they can't move.", "At a biaxial strain of +2% in HSE06, the charge 0 may have changed its form, as an atom moved 0.31 Å."], "host_crystal": {"space_group": "P6_3mc", "a_b_c_Å": {"HSE06": [3.073, 3.073, 10.056], "DD-r²SCAN": [3.069, 3.069, 10.048], "r²SCAN": [3.078, 3.078, 10.077]}, "volume_per_atom_Å3": {"HSE06": 10.28, "DD-r²SCAN": 10.25, "r²SCAN": 10.33}, "bulk_modulus_GPa": {"HSE06": 232, "DD-r²SCAN": 235, "r²SCAN": 227}, "elastic_constants_in_HSE06_GPa": {"C11": 528, "C12": 115, "C13": 57, "C33": 577, "C44": 171, "C66": 207}, "band_gap_eV": {"HSE06": 3.15, "DD-r²SCAN": 3.51, "r²SCAN": 2.61}, "gap_under_pressure_meV_per_GPa": {"HSE06": 2.3, "DD-r²SCAN": 3.0, "r²SCAN": 2.3, "G₀W₀": 4.4}, "dipole_to_add_per_unit_charge_for_the_conduction_band_in_HSE06_eV": [-2.6, -2.6, 6.8, 0.0, 0.0, 0.0]}, "states": [{"charge": 0, "net_spin_μB": 0, "structure_in_HSE06": {"point_group_within_0.1_Å": "1", "in_words": "One H lies between the sites, with 1 C at 1.10 Å. One Ga has 1 H at 1.71 Å and 3 C at 1.92 to 1.97 Å, and lies 0.35 Å from a site of Si, which in the perfect crystal has 4 neighbours at a mean 1.89 Å.", "nearest_atoms_Å": ["Ga -0.40 -0.61 0.45", "H 0.40 0.61 -0.45", "C 1.50 0.62 -0.43", "C -0.17 -2.32 -0.38", "C -0.17 -0.41 2.35", "C -1.79 0.52 -0.36"]}, "Bader_charges_and_volumes_in_HSE06": "H -0.06 e and 3.0 Å³; Ga +1.32 e and 9.7 Å³; the perfect host's C -2.86 e and 16.3 Å³; the perfect host's Si +2.86 e and 4.3 Å³", "elastic_dipole_eV": {"HSE06": [7.9, 12.6, 11.8, -0.7, -2.0, 2.1], "DD-r²SCAN": [8.3, 12.7, 11.7, -0.8, -2.1, 2.1], "r²SCAN": [8.4, 12.5, 11.5, -0.8, -2.2, 2.2]}, "relaxation_volume_Å3": {"HSE06": 7.4, "DD-r²SCAN": 7.4, "r²SCAN": 7.6}, "slopes_of_the_formation_energy": {"meV_per_%_of_biaxial_strain": {"(0 0 1)": {"HSE06": -182, "DD-r²SCAN": -188, "r²SCAN": -188}}, "meV_per_%_of_strain_under_uniaxial_stress": {"[1 0 0]": {"HSE06": -44, "DD-r²SCAN": -49, "r²SCAN": -51}, "[1 1 0]": {"HSE06": -108, "DD-r²SCAN": -110, "r²SCAN": -110}, "[0 1 0]": {"HSE06": -65, "DD-r²SCAN": -66, "r²SCAN": -65}}}}, {"charge": -2, "net_spin_μB": 0, "structure_in_HSE06": {"point_group_within_0.1_Å": "m", "in_words": "One H lies between the sites, with 3 Si at 1.74 to 1.78 Å. One Ga has 4 C at 2.00 Å, and lies on a site of Si, which in the perfect crystal has 4 neighbours at a mean 1.88 Å.", "nearest_atoms_Å": ["H 0.77 -0.44 -0.95", "Ga -0.77 0.44 0.95", "Si 2.19 -1.26 -1.54", "Si 0.78 1.24 -1.54", "Si -0.68 -1.29 -1.54", "C 0.86 1.40 0.31", "C -0.79 -1.44 0.31", "C -0.78 0.45 2.96", "C -2.40 1.39 0.27"]}, "Bader_charges_and_volumes_in_HSE06": "H -0.72 e and 4.5 Å³; Ga +1.35 e and 9.5 Å³", "elastic_dipole_eV": {"HSE06": [6.7, 7.0, 18.8, -0.2, 0.4, 0.3], "DD-r²SCAN": [6.7, 7.0, 19.1, -0.2, 0.4, 0.3], "r²SCAN": [6.2, 6.5, 18.5, -0.2, 0.4, 0.3]}, "relaxation_volume_Å3": {"HSE06": 7.5, "DD-r²SCAN": 7.5, "r²SCAN": 7.4}, "relaxation_volume_with_the_Fermi_level_at_the_conduction_band_Å3": {"HSE06": 6.8, "DD-r²SCAN": 6.5, "r²SCAN": 6.7}, "slopes_of_the_formation_energy": {"meV_per_%_of_biaxial_strain": {"(0 0 1)": {"HSE06": -99, "DD-r²SCAN": -102, "r²SCAN": -94}}, "meV_per_%_of_strain_under_uniaxial_stress": {"[1 0 0], [0 1 0]": {"HSE06": -37, "DD-r²SCAN": -39, "r²SCAN": -36}, "[1 1 0]": {"HSE06": -43, "DD-r²SCAN": -45, "r²SCAN": -41}}}}], "levels": [{"transition": "(0/-2)", "notes": ["These charges' lowest forms are different centres, on unlike sites. So this level and its shifts hold only if the defect can move from one to the other."], "above_the_valence_band_eV": {"HSE06": 2.58, "DD-r²SCAN": 2.7, "r²SCAN": 2.15}, "growth_of_its_distance_from_the_valence_band_meV_per_GPa": {"HSE06": 0, "DD-r²SCAN": 0, "r²SCAN": -1}, "growth_of_its_distance_from_the_conduction_band_meV_per_GPa": {"HSE06": 2, "DD-r²SCAN": 3, "r²SCAN": 3}}], "agreement_of_the_methods": "Each of the defect's volumes and slopes has 3 methods. Of the 10 that aren't close to zero, they agree on every sign, and their range is a median 3% of the largest size.", "series_in_HSE06": {"hydrostatic_pressure": {"volume_change_%": [-1.5, 0.0, 1.5], "pressure_GPa": [3.6, 0.0, -3.38], "band_gap_eV": [3.153, 3.146, 3.138], "charge_0": {"change_in_formation_energy_meV": [161, 0, -162], "mean_distance_from_H_to_its_1_nearest_C_Å": [1.1, 1.099, 1.098], "mean_distance_from_Ga_to_its_1_nearest_H_Å": [1.709, 1.713, 1.718]}, "charge_-2": {"change_in_formation_energy_meV": [164, 0, -162], "mean_distance_from_H_to_its_3_nearest_Si_Å": [1.759, 1.766, 1.773], "mean_distance_from_Ga_to_its_4_nearest_C_Å": [1.989, 1.999, 2.01]}, "(0/-2)_between_different_centres_above_the_valence_band_eV": [2.58, 2.579, 2.579]}, "biaxial_strain_on_(0 0 1)": {"strain_%": [-2.0, -1.0, 0.0, 1.0, 2.0], "stress_GPa": [-13.7, -6.58, 0.0, 6.06, 11.62], "volume_change_per_unit_strain": 1.8, "band_gap_eV": [2.986, 3.073, 3.146, 3.145, 3.042], "rise_of_the_valence_top_beyond_its_mean_slope_meV": [13, 3, 0, 64, 161], "charge_0": {"change_in_formation_energy_meV": [340, 176, 0, -189, -397], "mean_distance_from_H_to_its_1_nearest_C_Å": [1.101, 1.101, 1.099, 1.096, 1.09], "mean_distance_from_Ga_to_its_1_nearest_H_Å": [1.71, 1.711, 1.713, 1.717, 1.722]}, "charge_-2": {"change_in_formation_energy_meV": [160, 91, 0, -229, -530], "mean_distance_from_H_to_its_3_nearest_Si_Å": [1.742, 1.754, 1.766, 1.778, 1.79], "mean_distance_from_Ga_to_its_4_nearest_C_Å": [1.974, 1.987, 1.999, 2.012, 2.025]}, "(0/-2)_between_different_centres_above_the_valence_band_eV": [2.489, 2.536, 2.579, 2.559, 2.512]}, "uniaxial_stress_along_[1 0 0]_unless_another_is_named": {"strain_%": [-1.0, 0.0, 1.0], "stress_GPa": [-5.12, 0.0, 4.87], "volume_change_per_unit_strain": 0.71, "band_gap_eV": [3.04, 3.146, 3.069], "rise_of_the_valence_top_beyond_its_mean_slope_meV": [55, 0, 50], "charge_0": {"direction": ["[1 0 0]", null, "[1 1 0]"], "change_in_formation_energy_meV": [40, 0, -111], "mean_distance_from_H_to_its_1_nearest_C_Å": [1.101, 1.099, 1.098], "mean_distance_from_Ga_to_its_1_nearest_H_Å": [1.716, 1.713, 1.721]}, "charge_-2": {"direction": ["[1 0 0]", null, "[1 1 0]"], "change_in_formation_energy_meV": [-76, 0, -146], "mean_distance_from_H_to_its_3_nearest_Si_Å": [1.762, 1.766, 1.772], "mean_distance_from_Ga_to_its_4_nearest_C_Å": [1.994, 1.999, 2.004]}, "(0/-2)_between_different_centres_above_the_valence_band_eV": [2.521, 2.579, 2.561]}}, "run_times": ["HSE06 relaxation and search for lower states of the perfect supercell, in the DFT code (160 atoms): 21 s on one H100.", "HSE06 relaxation and search for lower states, in the DFT code, 2 runs (161 atoms): 24 to 25 s each on one H100.", "HSE06 relaxations and searches for lower states under strain of the perfect supercell, in the DFT code, 4 runs (160 atoms): 33 to 60 s each on one H200.", "HSE06 relaxations and searches for lower states under strain, in the DFT code, 2 runs (161 atoms): 150 to 196 s each on one H100.", "DD-r²SCAN relaxation and search for lower states of the perfect supercell, in the DFT code (160 atoms): 26 s on one H100.", "DD-r²SCAN relaxation and search for lower states, in the DFT code, 2 runs (161 atoms): 29 s each on one H100.", "r²SCAN relaxation and search for lower states of the perfect supercell, in the DFT code (160 atoms): 89 s on 8 vCPUs (AMD EPYC).", "r²SCAN relaxation and search for lower states, in the DFT code, 2 runs (161 atoms): 84 to 107 s each on 8 vCPUs (AMD EPYC 9755)."]}